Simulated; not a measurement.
{"series": "Adsorption of OH on AlN(0001)", "what_changes": "how the surface is ended", "about": "These values are gathered from the members' own records, and the series may have further members that aren't given here. A pair of members is compared in the methods that have both. The methods disagree on it if two put it in opposite orders, each by more than any stated margin, and it's otherwise too close to tell if one is within that margin. Signs are counted likewise. A percentage is null where the mean size is within the margin. Agreement between methods doesn't show that they're right.", "quantities": [{"quantity": "adsorption energy, in eV", "methods_and_checks": ["Plane-wave PAW DFT, with one adsorbate in a periodic slab's cell. A learned potential proposed the poses, r²SCAN+rVV10 relaxed the best, and the other functionals took its lowest structure, which they relaxed again on metals and left as it was elsewhere, so another form may be lower in them. Each value is for the lowest structure found in which the adsorbate stays whole, counted from the clean slab and the free adsorbate, and is negative for binding. A member that reacted in every start, or in effect in its lowest structure, is missing. Reactions weren't searched for and no barrier was calculated, so a member with no remark on a lower product may be only metastable too. Members can also differ in their cell, as each one's coverage shows, and unlike surfaces in their slab's thickness and in how fully they're ended."], "members": [{"member": "AlN(0001), with three F for every four top Al atoms", "note": "1.0 per nm²; O bonded to the surface's Al at 1.83 Å, hydrogen-bonded, with 1 Al–N bond of the slab opened; its class is unchecked against measurements", "r²SCAN+rVV10": -2.55, "rev-vdW-DF2": -2.43, "RPBE-D3": -2.09, "HSE06-D3": -2.25, "ωB97M-V": -2.33}, {"member": "AlN(0001), with NH₂ on three in four of the top Al atoms and NH₃ on the rest", "note": "1.0 per nm²; O partly bonded to the surface's N at 2.25 Å, hydrogen-bonded; its class is unchecked against measurements", "r²SCAN+rVV10": -0.77, "rev-vdW-DF2": -0.97, "RPBE-D3": -0.85, "HSE06-D3": -0.56, "ωB97M-V": -0.46}], "agreement": {"margin": 0.05, "all methods": {"on_each_member's_sign": {"agree": 2, "disagree": 0}, "on_each_pair's_order": {"agree": 1, "disagree": 0}}, "rev-vdW-DF2 against r²SCAN+rVV10": {"on_each_member's_sign": {"agree": 2, "disagree": 0}, "on_each_pair's_order": {"agree": 1, "disagree": 0}, "mean_difference": -0.04, "mean_absolute_difference_as_percent_of_the_mean_size": 9.6, "mean_absolute_difference_in_changes_between_members_as_percent_of_their_mean_size": 18.0}, "RPBE-D3 against r²SCAN+rVV10": {"on_each_member's_sign": {"agree": 2, "disagree": 0}, "on_each_pair's_order": {"agree": 1, "disagree": 0}, "mean_difference": 0.19, "mean_absolute_difference_as_percent_of_the_mean_size": 16.3, "mean_absolute_difference_in_changes_between_members_as_percent_of_their_mean_size": 30.3}, "HSE06-D3 against r²SCAN+rVV10": {"on_each_member's_sign": {"agree": 2, "disagree": 0}, "on_each_pair's_order": {"agree": 1, "disagree": 0}, "mean_difference": 0.255, "mean_absolute_difference_as_percent_of_the_mean_size": 15.4, "mean_absolute_difference_in_changes_between_members_as_percent_of_their_mean_size": 5.1}, "ωB97M-V against r²SCAN+rVV10": {"on_each_member's_sign": {"agree": 2, "disagree": 0}, "on_each_pair's_order": {"agree": 1, "disagree": 0}, "mean_difference": 0.265, "mean_absolute_difference_as_percent_of_the_mean_size": 16.0, "mean_absolute_difference_in_changes_between_members_as_percent_of_their_mean_size": 5.1}}}]}